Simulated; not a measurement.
{"material": "amorphous Si₈₃Sc₉Ti₈ oxynitride with 9% N", "family": "silicate, aluminate and oxynitride glasses", "design": {"Al": 0, "Mg": 0, "Sr": 0, "La": 0, "Y": 0, "Sc": 9, "Ta": 0, "Ti": 8, "nitrogen": 9}, "nominal_atomic_percent": {"Si": 28.91, "Sc": 3.13, "Ti": 2.79, "O": 59.3, "N": 5.87}, "method": "One small cell of this glass, which a learned potential quenched from the melt. r²SCAN in the DFT code relaxed the atoms without spin, in a cell whose volume the potential had set, and HSE06 was run on the result. A gap lies between a cell's highest filled and lowest empty levels at Γ, so tail and defect states count. The formation energy is from the elements' crystals and O₂ and N₂ molecules, with no correction. The quench is many orders of magnitude faster than any real melt's, and the glass has no hydrogen or pores, so a deposited film may be denser or lighter. This composition may crystallise, unmix or lose nitrogen when it is really melted.", "check_against_measurements": "None of these values has been checked against measurements.", "atoms_in_the_cell": {"N": 5, "O": 47, "Sc": 3, "Si": 23, "Ti": 2}, "shows_crystalline_order": false, "formation_energy_ev_per_atom": -2.785, "r2scan_gap_ev": 3.065, "hse06_gap_ev": 4.272, "relaxation": {"converged": true, "steps": 6, "energy_change_ev": -0.132, "largest_force_left_ev_per_angstrom": 0.052}, "structure_from_the_learned_potential": {"cubic_cell_side_angstrom": 10.5, "positions_angstrom": {"N": [[8.858, 0.385, 1.615], [5.045, 4.953, 7.769], [6.811, 0.959, 2.707], [1.491, 6.029, 3.747], [4.678, 3.384, 1.324]], "O": [[9.893, 9.553, 7.51], [1.49, 4.023, 5.687], [3.467, 2.748, 6.914], [9.99, 1.004, 3.955], [1.158, 2.98, 8.084], [2.198, 0.31, 3.933], [0.086, 5.392, 8.39], [0.575, 7.34, 6.746], [3.945, 8.921, 3.366], [8.842, 6.175, 3.167], [2.608, 7.853, 0.944], [3.279, 3.818, 3.795], [8.666, 7.943, 5.883], [5.895, 3.135, 4.23], [4.738, 7.44, 7.028], [2.086, 4.005, 0.585], [9.073, 3.31, 7.637], [4.741, 2.58, 9.26], [1.191, 1.409, 6.009], [4.092, 5.494, 10.117], [8.363, 8.616, 9.508], [6.299, 9.21, 5.892], [0.997, 7.709, 9.305], [6.383, 5.323, 2.594], [3.786, 5.647, 2.136], [0.598, 9.472, 0.806], [2.58, 6.124, 7.845], [6.706, 1.766, 0.118], [6.528, 9.765, 0.267], [6.081, 2.309, 7.262], [0.776, 1.643, 1.021], [4.764, 0.805, 4.468], [6.204, 7.08, 9.59], [7.756, 0.382, 8.13], [8.228, 9.517, 3.963], [4.924, 9.823, 8.083], [0.014, 3.976, 2.159], [6.75, 7.412, 4.043], [3.587, 5.694, 5.458], [7.605, 1.336, 4.922], [3.597, 9.528, 5.869], [9.792, 0.448, 9.66], [0.402, 9.421, 5.181], [7.377, 7.519, 1.395], [10.132, 3.51, 10.116], [6.482, 4.404, 9.987], [0.224, 6.851, 1.178]], "Sc": [[5.892, 0.742, 8.82], [2.944, 7.351, 2.76], [7.99, 1.957, 6.816]], "Si": [[3.633, 10.137, 4.352], [3.946, 6.055, 6.99], [8.483, 0.518, 3.39], [4.884, 9.001, 6.71], [1.071, 6.627, 8.105], [10.318, 3.802, 8.534], [0.645, 3.258, 0.856], [10.129, 8.536, 6.282], [6.139, 1.551, 4.11], [7.454, 8.532, 4.962], [7.091, 8.176, 10.452], [4.804, 3.247, 7.692], [3.543, 4.636, 0.872], [10.299, 0.369, 0.711], [5.704, 3.089, 0.053], [8.961, 9.941, 8.737], [2.389, 4.889, 4.631], [0.799, 0.44, 4.749], [7.219, 0.538, 1.164], [1.843, 2.754, 6.643], [1.117, 7.982, 0.403], [7.333, 6.595, 2.762], [5.525, 5.598, 9.355]], "Ti": [[0.023, 5.752, 2.628], [4.968, 4.19, 3.058]]}}, "structure_relaxed_by_dft": {"cubic_cell_side_angstrom": 10.5, "positions_angstrom": {"N": [[8.88, 0.361, 1.625], [5.029, 4.948, 7.786], [6.834, 0.9, 2.731], [1.49, 6.068, 3.732], [4.675, 3.396, 1.34]], "O": [[9.871, 9.552, 7.51], [1.475, 4.061, 5.688], [3.459, 2.777, 6.912], [9.997, 1.028, 3.954], [1.177, 3.021, 8.086], [2.195, 0.287, 3.95], [0.046, 5.395, 8.379], [0.59, 7.342, 6.73], [3.954, 8.917, 3.351], [8.844, 6.173, 3.154], [2.66, 7.924, 0.881], [3.285, 3.841, 3.829], [8.68, 7.913, 5.878], [5.909, 3.122, 4.164], [4.735, 7.428, 7.06], [2.087, 3.995, 0.552], [9.088, 3.259, 7.653], [4.736, 2.571, 9.288], [1.173, 1.45, 6.005], [4.097, 5.488, 10.129], [8.352, 8.592, 9.487], [6.319, 9.176, 5.899], [0.987, 7.702, 9.294], [6.354, 5.358, 2.611], [3.751, 5.644, 2.131], [0.599, 9.462, 0.794], [2.556, 6.093, 7.858], [6.708, 1.778, 0.15], [6.542, 9.791, 0.229], [6.04, 2.287, 7.276], [0.777, 1.626, 1.001], [4.764, 0.796, 4.462], [6.189, 7.08, 9.603], [7.727, 0.376, 8.118], [8.282, 9.51, 3.987], [4.943, 9.814, 8.079], [0.054, 3.96, 2.167], [6.746, 7.441, 4.021], [3.57, 5.723, 5.461], [7.585, 1.32, 4.952], [3.619, 9.507, 5.862], [9.747, 0.44, 9.665], [0.392, 9.444, 5.198], [7.389, 7.538, 1.389], [10.137, 3.513, 10.118], [6.483, 4.403, 9.986], [0.319, 6.845, 1.201]], "Sc": [[5.884, 0.7, 8.867], [2.933, 7.376, 2.705], [7.946, 1.979, 6.822]], "Si": [[3.641, 10.119, 4.342], [3.922, 6.051, 6.996], [8.499, 0.502, 3.395], [4.9, 8.987, 6.7], [1.048, 6.619, 8.095], [10.32, 3.802, 8.538], [0.654, 3.246, 0.854], [10.125, 8.532, 6.28], [6.139, 1.537, 4.101], [7.478, 8.518, 4.962], [7.093, 8.178, 10.449], [4.777, 3.239, 7.722], [3.526, 4.637, 0.88], [10.302, 0.354, 0.695], [5.704, 3.093, 0.073], [8.931, 9.926, 8.729], [2.368, 4.923, 4.623], [0.801, 0.456, 4.757], [7.242, 0.54, 1.174], [1.833, 2.795, 6.635], [1.154, 7.991, 0.382], [7.345, 6.603, 2.763], [5.522, 5.596, 9.367]], "Ti": [[0.038, 5.744, 2.616], [4.951, 4.22, 3.069]]}}, "run_times": ["a learned potential's quench at 7 K/ps in LAMMPS, 4 melts to a run, 4 runs (399 to 402 atoms): 4,690 to 5,491 s each on 4 vCPUs (AMD EPYC).", "a learned potential's quench of 6 small cells in LAMMPS (80 atoms): 291 s on 4 vCPUs (AMD EPYC).", "r²SCAN relaxation, 6 runs (78 to 80 atoms): 24 to 93 s each on 16 vCPUs (AMD EPYC, Intel Xeon).", "r²SCAN single point, 6 runs (78 to 80 atoms): 6 to 18 s each on 16 vCPUs (AMD EPYC, Intel Xeon).", "HSE06 single point, 6 runs (78 to 80 atoms): 13 to 29 s each on 16 vCPUs (AMD EPYC, Intel Xeon)."]}